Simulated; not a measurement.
{"formula": "Zr2Mn2Sn", "space_group": "Cmmm", "property": "magnetic ground state among collinear orders", "method": {"name": "r²SCAN", "program": "dft", "known_error": "On metals of V to Ni other than oxides and halides in our tests, it told rightly whether a magnet has a net moment or is an antiferromagnet in 82 of 96, made strong magnets' net moments 14% too large on average, and gave moments to 13 of 22 that have no magnetic order. Its competing phases and elements may have used any of our builds. Put on one zero, their energies agreed within 0.13 meV per atom in nine of ten, but about one magnetic run in fifty ended in another state."}, "notes": ["The moments are spins alone, and a site's is that within a sphere whose radius is about 0.4 of its atom's shortest bond.", "The values with spin–orbit coupling rest on a further run, with no atom moved and the spins started along c. All the others leave it out.", "Plain r²SCAN's moments in the antiferromagnetic metals that we tested were about right where the measured ones are large, but 1 to 2 μB too high where those are about 2 μB or less. Plain r²SCAN also gives moments, small or large, to many metals that have no magnetic order.", "r²SCAN's large moments on Mn made several metals' volumes over 5% too large in our tests."], "caution": "Some of these results are doubtful; see the notes after them.", "structure": {"cell": {"a": 4.288, "b": 14.003, "c": 3.235}, "sites": [["Zr", "4i", 0, 0.1201, 0], ["Mn", "4j", 0, 0.2977, 0.5], ["Sn", "2c", 0.5, 0, 0.5]], "relaxed_in": "r²SCAN", "starting_structure": "a guess, made by putting other elements into a structure that a learned potential had relaxed, and scaling its cell"}, "values": {"magnetic_order": "antiferromagnetic", "kind_of_order_is_decided_in_this_method": true, "net_moment_μB_per_formula_unit": 0.0, "site_moments_μB": {"Zr": [0.08, -0.08], "Mn": [3.46, -3.46]}, "with_spin_orbit": {"sizes_of_spin_moments_μB": {"Mn": 3.46}}, "without_it_on_the_same_k_points": {"sizes_of_spin_moments_μB": {"Mn": 3.46}}, "list_of_orders": [{"order": "the ground state's order (spins opposed in half of the Mn–Mn pairs at 2.53 Å, none at 3.24 Å and none at 5.67 Å)", "energy_meV_per_magnetic_atom": -42}, {"order": "spins opposed in half of the Mn–Mn pairs at 2.53 Å, none at 3.24 Å and all at 5.67 Å", "energy_meV_per_magnetic_atom": -40}, {"order": "spins opposed in all of the Mn–Mn pairs at 2.53 Å, all at 3.24 Å and none at 5.67 Å", "energy_meV_per_magnetic_atom": -38}, {"order": "parallel spins", "energy_meV_per_magnetic_atom": 0}]}, "ground_state": {"method": "r²SCAN", "program": "dft", "energy_above_hull_meV_per_atom": 179}, "notes_on_the_results": {"notes": ["By their coarse meshes of k-points, the list's energies can be several meV off.", "Another structure of this formula, one built by analogy in space group P4/mbm, lies 69 meV per atom below the crystal.", "Spins are opposed in half of the Mn–Mn pairs at 2.53 Å and in none at 3.24 Å. The spins form (110) layers 1.7 to 2.4 Å apart, two up and two down.", "This is the lowest state found from 21 collinear starts. The list's distances and energies, per Mn, are from rougher runs with fewer k-points, on one structure close to the final one. With the two compared states relaxed and with the full k-points, this state lies 32 meV per Mn below parallel spins. The list leaves out further states, from +2.0 up.", "In its magnetic order, a distortion strains the crystal by up to 1.3% and shifts atoms by up to 0.06 Å, which is averaged out in the structure that is given."]}}